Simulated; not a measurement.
{"property": "how strain changes a point defect's energies", "host": "rutile SnO2", "formula": "SnO2", "defect": "Ga on a site of Sn paired with Sb on a site of Sn", "symbol": "Ga_Sn–Sb_Sn", "method": "Plane-wave PAW DFT, in a supercell of 120 sites with one k-point away from Γ, Gaussian smearing of 0.01 eV and no symmetry, at 0 K and without vibrations, dispersion or spin–orbit coupling. Each charge starts from its own lowest site, structure and spin, which a search of many sites, rebonded shapes and random moves had found in r²SCAN and HSE06, without strain and with an older build. HSE06 relaxed the atoms to 0.005 eV/Å without strain, and to 0.01 at each strain of the series. DD-r²SCAN, r²SCAN and HSEsol each moved the atoms again, without strain. Each method has its own lattice and elastic constants, and its cutoff's middle is 510 eV in HSE06, 570 eV in DD-r²SCAN, 570 eV in r²SCAN and 570 eV in HSEsol. DD-r²SCAN is a dielectric-dependent global hybrid on r²SCAN, whose 24.3% of exact exchange is the inverse of r²SCAN's optical permittivity. G₀W₀ gives only the slope of the host's gap, on r²SCAN's orbitals and lattice and among 4×4×4 k-points, and warned that its gap or screening isn't converged. Each relaxed cell was searched for lower electronic states, with an open shell's net spin held. A strained one starts from the unstrained structure and magnetic order, so another form may come lower under strain. Dipoles come from the stress less the perfect supercell's, averaged over the defect's own symmetry. Charged formation energies have Kumagai and Oba's correction, with r²SCAN's static permittivity and its slope in the strain. Their dipoles take the band edge's own slope, in place of the program's estimated offset.", "known_error": "Against measurements, and as a share of their mean size, HSE06 missed the volumes of 12 dopants in Si, Ge, GaAs and diamond by 20% on average, the pressure shifts of 16 levels in Si, Ge, GaAs and InP by 19%, and the traceless dipoles of 6 defects in Si and diamond by 26%, with every clear sign right. Most of those levels' shifts are largely the band's own. No other host was checked, and so no oxide or nitride.", "definitions": "Strain and stress are positive in tension. The conventional cell's a lies along x and its b in the plane of x and y, and tensors are listed as xx, yy, zz, yz, xz and xy. The elastic dipole is minus the formation energy's slope in the strain, with the atoms' chemical potentials fixed. The relaxation volume is that energy's slope in the pressure, where 1 Å³ is 6.24 meV/GPa. It's the crystal's change of volume at a fixed number of sites. An atom's listed neighbours are only its nearest, and may leave out bonds that are over about a tenth longer. A charged defect's values depend on where its electrons go, and have the Fermi level tied to the valence band's top unless they name the conduction band. Where a strain splits either edge, dipoles and slopes take its mean, while the series takes the highest valence state and the lowest conduction one. Under biaxial strain the crystal is a film on the named plane with a free face, and under uniaxial stress a bar along the named direction with free sides, both by linear elasticity. The values hold only for the printed form and its copies under the host's symmetry. Any form on an unlike site or along an unlike bond wasn't strained, though it can lie close in energy and have slopes of the other sign.", "notes": ["At the charge +2: In the search this pair lay above its separated parts at every Fermi level, so it isn't bound, and would last only while they can't move.", "All the methods share a supercell and k-point that needn't have the host's symmetry. Where an unpaired electron has nearly equal orbitals to choose from, that can pick one or turn the dipole.", "r²SCAN has no value for the charge +2, since a carrier spread over the supercell.", "r²SCAN has no value for the charge +1, since its spin was shared out differently."], "host_crystal": {"space_group": "P4_2/mnm", "a_b_c_Å": {"HSE06": [4.755, 4.755, 3.188], "DD-r²SCAN": [4.721, 4.721, 3.172], "r²SCAN": [4.76, 4.76, 3.201], "HSEsol": [4.718, 4.718, 3.172]}, "volume_per_atom_Å3": {"HSE06": 12.01, "DD-r²SCAN": 11.78, "r²SCAN": 12.08, "HSEsol": 11.77}, "bulk_modulus_GPa": {"HSE06": 206, "DD-r²SCAN": 227, "r²SCAN": 203, "HSEsol": 220}, "elastic_constants_in_HSE06_GPa": {"C11": 259, "C12": 173, "C13": 155, "C33": 454, "C44": 101, "C66": 206}, "band_gap_eV": {"HSE06": 2.94, "DD-r²SCAN": 4.32, "r²SCAN": 1.78, "HSEsol": 3.08}, "gap_under_pressure_meV_per_GPa": {"HSE06": 55.0, "DD-r²SCAN": 53.7, "r²SCAN": 53.5, "HSEsol": 53.4, "G₀W₀": 69.0}, "dipole_to_add_per_unit_charge_for_the_conduction_band_in_HSE06_eV": [10.5, 10.5, 15.2, 0.0, 0.0, 0.0]}, "states": [{"charge": 2, "net_spin_μB": 2, "structure_in_HSE06": {"point_group_within_0.04_Å": "m", "in_words": "One Sb has 6 O at 1.99 to 2.00 Å, and lies on a site of Sn, which in the perfect crystal has 6 neighbours at a mean 2.06 Å. One Ga has 4 O at 1.90 to 1.97 Å and 2 O at 2.15 to 2.18 Å, and lies 0.28 Å from a site of Sn, which in the perfect crystal has 6 neighbours at a mean 2.06 Å. The largest moments, in μB, are 0.85 on O and 0.85 on O.", "nearest_atoms_Å": ["Sb -1.10 -1.10 0.80", "Ga 1.10 1.10 -0.80", "O 0.35 0.35 -2.37", "O 0.31 0.31 0.79", "O -0.08 2.68 -0.79", "O 2.69 -0.06 -0.78", "O -2.50 -2.52 0.81", "O -2.00 -0.20 -0.73", "O -0.18 -1.99 2.33", "O -0.20 -2.00 -0.73", "O -2.00 -0.19 2.33", "O 2.18 2.17 0.72", "O 2.20 2.20 -2.33"]}, "Bader_charges_and_volumes_in_HSE06": "Sb +3.12 e and 9.0 Å³; Ga +2.06 e and 7.3 Å³; the perfect host's O -1.32 e and 13.1 Å³; the perfect host's Sn +2.64 e and 9.8 Å³", "elastic_dipole_eV": {"HSE06": [-5.1, -5.1, -7.3, -0.1, -0.1, 7.3], "DD-r²SCAN": [-5.7, -5.7, -7.9, -0.1, -0.1, 8.3], "HSEsol": [-5.9, -5.9, -8.0, -0.1, -0.1, 6.9]}, "relaxation_volume_Å3": {"HSE06": -4.2, "DD-r²SCAN": -4.3, "HSEsol": -4.6}, "relaxation_volume_with_the_Fermi_level_at_the_conduction_band_Å3": {"HSE06": 13.4, "DD-r²SCAN": 12.9, "HSEsol": 12.5}, "slopes_of_the_formation_energy": {"meV_per_%_of_biaxial_strain": {"(0 0 1)": {"HSE06": 51, "DD-r²SCAN": 60, "HSEsol": 63}}, "meV_per_%_of_strain_under_uniaxial_stress": {"[1 0 0]": {"HSE06": 11, "DD-r²SCAN": 12, "HSEsol": 12}}}}, {"charge": 1, "net_spin_μB": 1, "structure_in_HSE06": {"point_group_within_0.04_Å": "m", "in_words": "One Sb has 6 O at 1.97 to 2.01 Å, and lies on a site of Sn, which in the perfect crystal has 6 neighbours at a mean 2.06 Å. One Ga has 6 O at 1.96 to 2.15 Å, and lies 0.16 Å from a site of Sn, which in the perfect crystal has 6 neighbours at a mean 2.06 Å. The largest moments, in μB, are 0.84 on O.", "nearest_atoms_Å": ["Sb -0.05 0.05 1.54", "Ga 0.05 -0.05 -1.54", "O 0.87 -0.87 0.04", "O -0.93 0.93 0.01", "O -1.45 -1.34 -1.62", "O 0.86 -0.86 -3.15", "O 1.33 1.46 -1.62", "O 1.36 1.46 1.58", "O -1.45 -1.36 1.58", "O 0.85 -0.85 3.09", "O -0.95 0.95 3.10", "O -0.97 0.97 -3.13"]}, "Bader_charges_and_volumes_in_HSE06": "Sb +3.12 e and 9.0 Å³; Ga +2.07 e and 7.3 Å³", "elastic_dipole_eV": {"HSE06": [-7.3, -7.3, -10.5, 0.2, -0.2, -6.7], "DD-r²SCAN": [-8.1, -8.1, -11.3, 0.2, -0.2, -7.3], "HSEsol": [-8.0, -8.0, -11.1, 0.2, -0.2, -6.4]}, "relaxation_volume_Å3": {"HSE06": -6.1, "DD-r²SCAN": -6.1, "HSEsol": -6.2}, "relaxation_volume_with_the_Fermi_level_at_the_conduction_band_Å3": {"HSE06": 2.7, "DD-r²SCAN": 2.5, "HSEsol": 2.3}, "slopes_of_the_formation_energy": {"meV_per_%_of_biaxial_strain": {"(0 0 1)": {"HSE06": 74, "DD-r²SCAN": 84, "HSEsol": 82}}, "meV_per_%_of_strain_under_uniaxial_stress": {"[1 0 0]": {"HSE06": 15, "DD-r²SCAN": 17, "HSEsol": 16}}}}, {"charge": 0, "net_spin_μB": 0, "structure_in_HSE06": {"point_group_within_0.1_Å": "mm2", "in_words": "One Sb has 6 O at 1.97 to 2.02 Å, and lies on a site of Sn, which in the perfect crystal has 6 neighbours at a mean 2.06 Å. One Ga has 6 O at 1.99 to 2.08 Å, and lies on a site of Sn, which in the perfect crystal has 6 neighbours at a mean 2.06 Å.", "nearest_atoms_Å": ["Sb 0.00 0.00 1.58", "Ga 0.00 0.00 -1.58", "O -0.89 0.90 0.07", "O 0.89 -0.90 0.07", "O 0.91 -0.91 -3.10", "O -0.91 0.91 -3.10", "O 1.41 1.41 1.64", "O -1.42 -1.42 -1.55", "O -1.41 -1.41 1.64", "O 1.42 1.42 -1.55", "O 0.90 -0.90 3.15", "O -0.90 0.90 3.15"]}, "Bader_charges_and_volumes_in_HSE06": "Sb +3.11 e and 9.0 Å³; Ga +2.07 e and 7.3 Å³", "elastic_dipole_eV": {"HSE06": [-8.7, -8.7, -12.8, 0.0, 0.0, -1.8], "DD-r²SCAN": [-9.6, -9.6, -13.8, 0.0, 0.0, -1.9], "r²SCAN": [-8.8, -8.8, -12.7, 0.0, 0.0, -1.8], "HSEsol": [-9.2, -9.2, -13.4, 0.0, 0.0, -1.8]}, "relaxation_volume_Å3": {"HSE06": -7.3, "DD-r²SCAN": -7.3, "r²SCAN": -7.5, "HSEsol": -7.3}, "slopes_of_the_formation_energy": {"meV_per_%_of_biaxial_strain": {"(0 0 1)": {"HSE06": 85, "DD-r²SCAN": 97, "r²SCAN": 87, "HSEsol": 91}}, "meV_per_%_of_strain_under_uniaxial_stress": {"[1 0 0]": {"HSE06": 18, "DD-r²SCAN": 19, "r²SCAN": 17, "HSEsol": 18}}}}], "levels": [{"transition": "(+2/+1)", "notes": ["These charges' lowest forms are different centres, on unlike sites, along unlike axes or with their parts exchanged. So this level and its shifts hold only if the defect can move from one to the other.", "In HSEsol it lies outside the gap."], "above_the_valence_band_eV": {"HSE06": 0.02, "DD-r²SCAN": 0.64, "HSEsol": -0.08}, "growth_of_its_distance_from_the_valence_band_meV_per_GPa": {"HSE06": -12, "DD-r²SCAN": -11, "HSEsol": -10}, "growth_of_its_distance_from_the_conduction_band_meV_per_GPa": {"HSE06": 67, "DD-r²SCAN": 65, "HSEsol": 64}}, {"transition": "(+1/0)", "above_the_valence_band_eV": {"HSE06": 0.37, "DD-r²SCAN": 1.0, "HSEsol": 0.29}, "growth_of_its_distance_from_the_valence_band_meV_per_GPa": {"HSE06": -7, "DD-r²SCAN": -7, "HSEsol": -6}, "growth_of_its_distance_from_the_conduction_band_meV_per_GPa": {"HSE06": 62, "DD-r²SCAN": 61, "HSEsol": 60}}], "agreement_of_the_methods": "Each of the defect's volumes and slopes has 3 to 4 methods. Of the 15 that aren't close to zero, they agree on every sign, and their range is a median 10% of the largest size. They agree on the order of the charges' volumes.", "series_in_HSE06": {"hydrostatic_pressure": {"volume_change_%": [-1.5, 0.0, 1.5], "pressure_GPa": [3.22, 0.0, -2.96], "band_gap_eV": [3.117, 2.944, 2.778], "charge_+2": {"change_in_formation_energy_meV": [-84, 0, 72], "the_same_at_the_conduction_band_meV": [261, 0, -260], "mean_distance_from_Sb_to_its_6_nearest_O_Å": [1.985, 1.993, 2.001], "mean_distance_from_Ga_to_its_4_nearest_O_Å": [1.934, 1.945, 1.955]}, "charge_+1": {"change_in_formation_energy_meV": [-122, 0, 112], "the_same_at_the_conduction_band_meV": [50, 0, -55], "mean_distance_from_Sb_to_its_6_nearest_O_Å": [1.984, 1.993, 2.001], "mean_distance_from_Ga_to_its_6_nearest_O_Å": [2.009, 2.021, 2.033]}, "charge_0": {"change_in_formation_energy_meV": [-145, 0, 135], "mean_distance_from_Sb_to_its_6_nearest_O_Å": [1.987, 1.995, 2.003], "mean_distance_from_Ga_to_its_6_nearest_O_Å": [2.01, 2.022, 2.034]}, "(+2/+1)_between_different_centres_above_the_valence_band_eV": [-0.015, 0.023, 0.063], "notes": ["At -1.5%, (+2/+1) lies in the valence band, so the charge +2 isn't stable in the gap there, though the supercell holds it."], "(+1/0)_above_the_valence_band_eV": [0.35, 0.373, 0.397]}, "biaxial_strain_on_(0 0 1)": {"strain_%": [-2.0, -1.0, 0.0, 1.0, 2.0], "stress_GPa": [-6.99, -3.38, 0.0, 3.14, 6.02], "volume_change_per_unit_strain": 1.32, "band_gap_eV": [3.184, 3.058, 2.944, 2.844, 2.76], "rise_of_the_valence_top_beyond_its_mean_slope_meV": [-8, -2, 0, -2, -9], "charge_+2": {"change_in_formation_energy_meV": [-132, -55, 0, 32, 39], "the_same_at_the_conduction_band_meV": [347, 172, 0, -168, -330], "mean_distance_from_Sb_to_its_6_nearest_O_Å": [1.982, 1.988, 1.993, 1.998, 2.003], "mean_distance_from_Ga_to_its_4_nearest_O_Å": [1.923, 1.934, 1.945, 1.957, 1.97]}, "charge_+1": {"change_in_formation_energy_meV": [-181, -82, 0, 63, 106], "the_same_at_the_conduction_band_meV": [59, 32, 0, -37, -78], "mean_distance_from_Sb_to_its_6_nearest_O_Å": [1.98, 1.986, 1.993, 1.998, 2.004], "mean_distance_from_Ga_to_its_6_nearest_O_Å": [2.007, 2.014, 2.021, 2.027, 2.034]}, "charge_0": {"change_in_formation_energy_meV": [-202, -93, 0, 77, 137], "mean_distance_from_Sb_to_its_6_nearest_O_Å": [1.983, 1.989, 1.995, 2.001, 2.007], "mean_distance_from_Ga_to_its_6_nearest_O_Å": [2.009, 2.016, 2.022, 2.029, 2.037]}, "(+2/+1)_between_different_centres_above_the_valence_band_eV": [-0.026, -0.003, 0.023, 0.054, 0.091], "notes": ["At -2% and -1%, (+2/+1) lies in the valence band, so the charge +2 isn't stable in the gap there, though the supercell holds it."], "(+1/0)_above_the_valence_band_eV": [0.352, 0.361, 0.373, 0.387, 0.404]}, "uniaxial_stress_along_[1 0 0]": {"strain_%": [-1.0, 0.0, 1.0], "stress_GPa": [-1.34, 0.0, 1.36], "volume_change_per_unit_strain": 0.27, "band_gap_eV": [2.968, 2.944, 2.923], "charge_+2": {"change_in_formation_energy_meV": [-15, 0, 3], "the_same_at_the_conduction_band_meV": [32, 0, -39], "mean_distance_from_Sb_to_its_6_nearest_O_Å": [1.992, 1.993, 1.994], "mean_distance_from_Ga_to_its_4_nearest_O_Å": [1.943, 1.945, 1.947]}, "charge_+1": {"change_in_formation_energy_meV": [-18, 0, 13], "the_same_at_the_conduction_band_meV": [5, 0, -9], "mean_distance_from_Sb_to_its_6_nearest_O_Å": [1.991, 1.993, 1.994], "mean_distance_from_Ga_to_its_6_nearest_O_Å": [2.019, 2.021, 2.022]}, "charge_0": {"change_in_formation_energy_meV": [-18, 0, 18], "mean_distance_from_Sb_to_its_6_nearest_O_Å": [1.994, 1.995, 1.996], "mean_distance_from_Ga_to_its_6_nearest_O_Å": [2.021, 2.022, 2.024]}, "(+2/+1)_between_different_centres_above_the_valence_band_eV": [0.02, 0.023, 0.033], "(+1/0)_above_the_valence_band_eV": [0.374, 0.373, 0.378]}}, "run_times": ["HSE06 relaxation and search for lower states of the perfect supercell, in the DFT code (120 atoms): 27 s on one H200.", "HSE06 relaxation and search for lower states, in the DFT code, 3 runs (120 atoms): 26 to 33 s each on one H100.", "HSE06 relaxations and searches for lower states under strain of the perfect supercell, in the DFT code, 2 runs (120 atoms): 42 to 43 s each on one H200.", "HSE06 relaxations and searches for lower states under strain of the perfect supercell, in the DFT code (120 atoms): 67 s on one H100.", "HSE06 relaxations and searches for lower states under strain, in the DFT code, 3 runs (120 atoms): 145 to 225 s each on one H100.", "DD-r²SCAN relaxation and search for lower states of the perfect supercell, in the DFT code (120 atoms): 31 s on one H200.", "DD-r²SCAN relaxation and search for lower states, in the DFT code, 3 runs (120 atoms): 31 to 45 s each on one H100.", "r²SCAN relaxation and search for lower states of the perfect supercell, in the DFT code (120 atoms): 69 s on 8 vCPUs (AMD EPYC).", "r²SCAN relaxation and search for lower states, in the DFT code, 3 runs (120 atoms): 153 to 640 s each on 8 vCPUs (AMD EPYC 9755).", "HSEsol relaxation and search for lower states of the perfect supercell, in the DFT code (120 atoms): 30 s on one H200.", "HSEsol relaxation and search for lower states, in the DFT code, 3 runs (120 atoms): 34 to 50 s each on one H100."]}